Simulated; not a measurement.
{"formula": "La4Cu6MgS10", "space_group": "P-1", "property": "infrared spectrum", "method": {"name": "r²SCAN, from the harmonic vibrations at Γ and the Born charges", "program": "dft", "known_error": "In our tests of r²SCAN on 200 measured infrared and Raman lines of 41 crystals, half of the frequencies were within 1.6% and nine in ten within 7%, soft ones worst, but no intensity was compared with a measurement."}, "notes": ["By symmetry, the optical modes are 30Ag, seen in Raman spectra alone; and 30Au, seen in infrared spectra alone.", "Only a few kinds of bond are examined in naming a mode's motion, so it may also stretch others.", "The lines are at their harmonic, transverse frequencies. Stability away from Γ wasn't calculated. Intensities are areas, averaged over directions and for a mole of the formula as it's written. A relative one has the largest as 100, and is null where symmetry forbids the line. Only the main shares of the kinetic energy are given.", "The remaining notes are on the crystal's structure and ground state.", "r²SCAN puts Cu's and Ag's filled d levels too high, so such a compound's gap is typically 0.6 to 1.1 eV too narrow, and can close."], "structure": {"cell": {"a": 6.612, "b": 7.306, "c": 8.825, "alpha": 83.71, "beta": 74.27, "gamma": 90}, "sites": [["La", "2i", 0.2231, 0.4269, 0.672], ["La", "2i", 0.4409, 0.0902, 0.2529], ["Cu", "2i", 0.0577, 0.8399, 0.5503], ["Cu", "2i", 0.1666, 0.4044, 0.0735], ["Cu", "2i", 0.2795, 0.7014, 0.1556], ["Mg", "1a", 0, 0, 0], ["S", "2i", 0.0311, 0.9123, 0.2838], ["S", "2i", 0.18, 0.4067, 0.3317], ["S", "2i", 0.182, 0.6921, 0.919], ["S", "2i", 0.3697, 0.2049, 0.9259], ["S", "2i", 0.4104, 0.7707, 0.4996]], "relaxed_in": "r²SCAN", "starting_structure": "a guess, made by putting other elements into another crystal's structure, and relaxing or resizing it with learned potentials"}, "values": {"infrared_active_lines": 30, "strongest_line_cm-1": 199, "its_intensity_km_per_mol": 1333, "total_intensity_km_per_mol": 8263, "highest_polar_longitudinal_frequency_cm-1": 341, "lines": [{"frequency_cm-1": 57, "symmetry": "Ag", "relative_intensity": null, "raman_active": true, "kinetic_energy": "Cu 92%"}, {"frequency_cm-1": 69, "symmetry": "Au", "relative_intensity": 0, "raman_active": false, "kinetic_energy": "Cu 76%, La 17%"}, {"frequency_cm-1": 70, "symmetry": "Ag", "relative_intensity": null, "raman_active": true, "kinetic_energy": "Cu 56%, La 38%"}, {"frequency_cm-1": 73, "symmetry": "Au", "relative_intensity": 1, "raman_active": false, "kinetic_energy": "Cu 74%, La 19%"}, {"frequency_cm-1": 74, "symmetry": "Ag", "relative_intensity": null, "raman_active": true, "kinetic_energy": "Cu 78%, La 19%"}, {"frequency_cm-1": 78, "symmetry": "Au", "relative_intensity": 0, "raman_active": false, "kinetic_energy": "Cu 82%"}, {"frequency_cm-1": 81, "symmetry": "Ag", "relative_intensity": null, "raman_active": true, "kinetic_energy": "La 62%, Cu 29%"}, {"frequency_cm-1": 84, "symmetry": "Ag", "relative_intensity": null, "raman_active": true, "kinetic_energy": "Cu 47%, La 45%"}, {"frequency_cm-1": 87, "symmetry": "Au", "relative_intensity": 1, "raman_active": false, "kinetic_energy": "La 61%, Cu 29%"}, {"frequency_cm-1": 90, "symmetry": "Ag", "relative_intensity": null, "raman_active": true, "kinetic_energy": "La 85%"}, {"frequency_cm-1": 92, "symmetry": "Au", "relative_intensity": 0, "raman_active": false, "kinetic_energy": "Cu 48%, La 46%"}, {"frequency_cm-1": 93, "symmetry": "Ag", "relative_intensity": null, "raman_active": true, "kinetic_energy": "Cu 77%"}, {"frequency_cm-1": 95, "symmetry": "Au", "relative_intensity": 5, "raman_active": false, "kinetic_energy": "Cu 73%"}, {"frequency_cm-1": 98, "symmetry": "Ag", "relative_intensity": null, "raman_active": true, "kinetic_energy": "Cu 68%, La 20%"}, {"frequency_cm-1": 101, "symmetry": "Au", "relative_intensity": 4, "raman_active": false, "kinetic_energy": "La 54%, Cu 39%"}, {"frequency_cm-1": 104, "symmetry": "Au", "relative_intensity": 5, "raman_active": false, "kinetic_energy": "Cu 54%, La 31%"}, {"frequency_cm-1": 105, "symmetry": "Ag", "relative_intensity": null, "raman_active": true, "kinetic_energy": "Cu 55%, La 32%"}, {"frequency_cm-1": 111, "symmetry": "Ag", "relative_intensity": null, "raman_active": true, "kinetic_energy": "Cu 77%"}, {"frequency_cm-1": 111, "symmetry": "Au", "relative_intensity": 17, "raman_active": false, "kinetic_energy": "Cu 43%, La 39%"}, {"frequency_cm-1": 116, "symmetry": "Ag", "relative_intensity": null, "raman_active": true, "kinetic_energy": "La 59%, Cu 34%"}, {"frequency_cm-1": 120, "symmetry": "Ag", "relative_intensity": null, "raman_active": true, "kinetic_energy": "Cu 48%, La 42%"}, {"frequency_cm-1": 123, "symmetry": "Au", "relative_intensity": 18, "raman_active": false, "kinetic_energy": "Cu 54%, La 22%, Mg 15%"}, {"frequency_cm-1": 129, "symmetry": "Ag", "relative_intensity": null, "raman_active": true, "kinetic_energy": "La 56%, Cu 37%"}, {"frequency_cm-1": 132, "symmetry": "Au", "relative_intensity": 1, "raman_active": false, "kinetic_energy": "Cu 39%, La 36%, Mg 15%"}, {"frequency_cm-1": 139, "symmetry": "Ag", "relative_intensity": null, "raman_active": true, "kinetic_energy": "La 51%, Cu 37%"}, {"frequency_cm-1": 142, "symmetry": "Au", "relative_intensity": 7, "raman_active": false, "kinetic_energy": "Cu 63%, La 21%"}, {"frequency_cm-1": 145, "symmetry": "Ag", "relative_intensity": null, "raman_active": true, "kinetic_energy": "Cu 50%, La 34%, S 16%"}, {"frequency_cm-1": 162, "symmetry": "Au", "relative_intensity": 23, "raman_active": false, "kinetic_energy": "S 40%, Cu 22%, Mg 22%"}, {"frequency_cm-1": 168, "symmetry": "Au", "relative_intensity": 48, "raman_active": false, "kinetic_energy": "Mg 39%, S 35%, La 16%"}, {"frequency_cm-1": 174, "symmetry": "Au", "relative_intensity": 41, "raman_active": false, "kinetic_energy": "S 38%, Mg 29%, La 22%"}, {"frequency_cm-1": 183, "symmetry": "Ag", "relative_intensity": null, "raman_active": true, "kinetic_energy": "S 89%"}, {"frequency_cm-1": 189, "symmetry": "Au", "relative_intensity": 71, "raman_active": false, "kinetic_energy": "S 85%"}, {"frequency_cm-1": 196, "symmetry": "Ag", "relative_intensity": null, "raman_active": true, "kinetic_energy": "S 86%", "motion": "stretches Cu–S"}, {"frequency_cm-1": 199, "symmetry": "Au", "relative_intensity": 100, "raman_active": false, "kinetic_energy": "S 72%, Cu 18%", "motion": "stretches Cu–S"}, {"frequency_cm-1": 206, "symmetry": "Au", "relative_intensity": 37, "raman_active": false, "kinetic_energy": "S 85%"}, {"frequency_cm-1": 214, "symmetry": "Au", "relative_intensity": 28, "raman_active": false, "kinetic_energy": "S 64%, Mg 25%", "motion": "stretches Cu–S"}, {"frequency_cm-1": 214, "symmetry": "Ag", "relative_intensity": null, "raman_active": true, "kinetic_energy": "S 92%", "motion": "stretches Cu–S"}, {"frequency_cm-1": 217, "symmetry": "Ag", "relative_intensity": null, "raman_active": true, "kinetic_energy": "S 86%", "motion": "stretches Cu–S"}, {"frequency_cm-1": 222, "symmetry": "Au", "relative_intensity": 52, "raman_active": false, "kinetic_energy": "S 86%"}, {"frequency_cm-1": 222, "symmetry": "Ag", "relative_intensity": null, "raman_active": true, "kinetic_energy": "S 91%"}, {"frequency_cm-1": 229, "symmetry": "Ag", "relative_intensity": null, "raman_active": true, "kinetic_energy": "S 85%", "motion": "stretches Cu–S"}, {"frequency_cm-1": 229, "symmetry": "Au", "relative_intensity": 57, "raman_active": false, "kinetic_energy": "S 60%, Mg 33%"}, {"frequency_cm-1": 232, "symmetry": "Au", "relative_intensity": 25, "raman_active": false, "kinetic_energy": "S 77%", "motion": "stretches Cu–S"}, {"frequency_cm-1": 235, "symmetry": "Ag", "relative_intensity": null, "raman_active": true, "kinetic_energy": "S 92%"}, {"frequency_cm-1": 244, "symmetry": "Ag", "relative_intensity": null, "raman_active": true, "kinetic_energy": "S 91%"}, {"frequency_cm-1": 250, "symmetry": "Au", "relative_intensity": 28, "raman_active": false, "kinetic_energy": "S 71%, Mg 17%", "motion": "stretches Cu–S"}, {"frequency_cm-1": 256, "symmetry": "Ag", "relative_intensity": null, "raman_active": true, "kinetic_energy": "S 94%"}, {"frequency_cm-1": 256, "symmetry": "Au", "relative_intensity": 6, "raman_active": false, "kinetic_energy": "S 86%", "motion": "stretches Cu–S"}, {"frequency_cm-1": 265, "symmetry": "Au", "relative_intensity": 16, "raman_active": false, "kinetic_energy": "S 93%", "motion": "stretches Cu–S"}, {"frequency_cm-1": 269, "symmetry": "Au", "relative_intensity": 9, "raman_active": false, "kinetic_energy": "S 81%", "motion": "stretches Cu–S"}, {"frequency_cm-1": 272, "symmetry": "Ag", "relative_intensity": null, "raman_active": true, "kinetic_energy": "S 91%", "motion": "stretches Cu–S"}, {"frequency_cm-1": 275, "symmetry": "Au", "relative_intensity": 0, "raman_active": false, "kinetic_energy": "S 93%", "motion": "stretches Cu–S"}, {"frequency_cm-1": 279, "symmetry": "Ag", "relative_intensity": null, "raman_active": true, "kinetic_energy": "S 92%", "motion": "stretches Cu–S"}, {"frequency_cm-1": 288, "symmetry": "Au", "relative_intensity": 6, "raman_active": false, "kinetic_energy": "S 74%, Mg 23%", "motion": "stretches Cu–S"}, {"frequency_cm-1": 288, "symmetry": "Ag", "relative_intensity": null, "raman_active": true, "kinetic_energy": "S 94%", "motion": "stretches Cu–S"}, {"frequency_cm-1": 295, "symmetry": "Ag", "relative_intensity": null, "raman_active": true, "kinetic_energy": "S 96%", "motion": "stretches Cu–S"}, {"frequency_cm-1": 303, "symmetry": "Ag", "relative_intensity": null, "raman_active": true, "kinetic_energy": "S 91%", "motion": "stretches Cu–S"}, {"frequency_cm-1": 305, "symmetry": "Au", "relative_intensity": 1, "raman_active": false, "kinetic_energy": "S 95%", "motion": "stretches Cu–S"}, {"frequency_cm-1": 334, "symmetry": "Au", "relative_intensity": 11, "raman_active": false, "kinetic_energy": "S 90%", "motion": "stretches Cu–S"}, {"frequency_cm-1": 337, "symmetry": "Ag", "relative_intensity": null, "raman_active": true, "kinetic_energy": "S 94%", "motion": "stretches Cu–S"}]}, "ground_state": {"method": "r²SCAN", "program": "dft", "energy_above_hull_meV_per_atom": 5, "magnetic_order": "none"}, "notes_on_the_results": {"notes": ["The Born charges, as means over directions and each element's atoms, are 4.49 for La, 0.65 for Cu, 2.53 for Mg and −2.44 for S. A line's dipole needn't follow from the mean Born charges, since their principal values run from 0.28 to 0.99 for Cu and from −3.17 to −1.72 for S."]}, "run_times": {"this_property": ["r²SCAN DFPT Γ-point phonons, permittivity and Born charges with their ground state (21 atoms, 48 k-points, further k-points of its own for the field's response): 97 s on 16 vCPUs (AMD EPYC)."]}}